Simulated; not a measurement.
{"material": "F-43m GaSb(110) on Pnma SrGd₂O₄(001)", "family": "junctions of semiconductors and insulators", "design": {"substrate": "SrGd2O4", "film": "GaSb", "fit": 1}, "method": "One abrupt interface between two stoichiometric slabs in vacuum, at 0 K, with the film strained to the substrate. Indices are on the axes of each space group's standard setting. Each crystal was relaxed beforehand in r²SCAN+rVV10 in VASP. The learned potential PET-MAD ranked its faces and endings, and with D3 chose the arrangement, and but for magnetic metals and some other magnets set the film's thinning and inner displacements and each slab's far face, which DFT holds as they are. r²SCAN+rVV10 in our DFT code (PAW, 480 eV, dipole correction) relaxed up to 6 Å on each side of the interface, and the same atoms of each slab alone, for up to three pairs of endings. The values are those of the pair with the highest work of separation less the cost of its two cuts, which is the potential's less what the bare slabs gain in DFT. Band edges are those of the unstrained bulk crystals in HSE06, plus any spin–orbit shift from r²SCAN in VASP, lined up by the atoms' potentials in each slab's middle, and followed to the interface along any field there.", "check_against_measurements": {"summary": "The valence offsets were compared with published measurements on 103 pairs, whatever face was measured, and the conduction offsets on 40, many of them derived from measured gaps. They were 0.91 and 0.93 eV off (root mean square). Half of the valence offsets were within 0.38 eV, but 19 missed by over 1 eV, and the worst by 3.9 eV. Sorted afterwards, those with a face that is said to be made neutral by a partly filled plane, or with a warning of a field, did no better than predicting no change, and those with a gap of over 6 eV were about 1.2 eV off. The work and the dipole are unchecked. About a fifth of the library was added after this comparison: most of its magnets, ordered alloys and semimetals, every crystal of over 24 atoms, and those with Pr, Nd or a noble gas.", "properties": {"valence offset": {"bar": "missed, with a mean error in a change of 0.92 eV, against a bar of 0.35 and 1.76 for predicting no change", "least_change_taken_as_resolved": "0.95 eV"}, "conduction offset": {"bar": "missed, with a mean error in a change of 0.70 eV, against a bar of 0.35 and 1.42 for predicting no change", "least_change_taken_as_resolved": "0.95 eV"}}}, "known_limit": "Where our DFT code holds a lanthanide's 4f shell in the core, it uses pslibrary's PAW files with an added f projector. That projector was set by agreement with VASP, so a repeat in VASP isn't wholly independent. Our DFT code often warns that a k-mesh, which is shifted off Γ, lacks the crystal's symmetry. For 107 bulk crystals with that warning, the HSE06 gaps were within 0.1 eV of VASP's. Its effect on the slabs is untested.", "warnings": ["The 4f electrons of Gd are held in the core, as for a trivalent atom, by pslibrary's PAW files with an added f projector that was set by agreement with VASP.", "Only those faces of SrGd₂O₄ that have small cells were tried, so it may have one of lower energy.", "Nothing tests how far the two crystals would react in time, or whether this interface could be grown. Other faces, endings or oxygen contents can give very different values."], "substrate": {"formula": "SrGd2O4", "space_group": "Pnma", "lattice_lengths_A": [10.054, 3.45, 11.98], "face": "(001)", "cells_in_the_ending": 1, "outer_planes_before_relaxing": "O, O at 0.4 Å, Sr at 0.8 Å, Gd₂ at 1.3 Å", "on_the_relaxed_bare_face": "each element's outermost atom lies at a depth of 0.0 Å for O, 0.8 Å for Sr and 0.9 Å for Gd", "hse06_gap_eV": 5.09, "r2scan_rvv10_gap_without_spin_orbit_coupling_eV": 4.07, "spin_orbit_coupling_included": true, "bare_ionisation_energy_eV": 6.23, "bare_electron_affinity_eV": 1.14}, "film": {"formula": "GaSb", "space_group": "F-43m", "lattice_lengths_A": [6.11, 6.11, 6.11], "face": "(110)", "cells_in_the_ending": 1, "outer_planes_before_relaxing": "GaSb, GaSb at 2.2 Å", "on_the_relaxed_bare_face": "each element's outermost atom lies at a depth of 0.0 Å for Sb and 0.8 Å for Ga", "note": "The lattice lengths are the unstrained crystal's, and the bare levels the strained film's.", "hse06_gap_eV": 0.61, "r2scan_rvv10_gap_without_spin_orbit_coupling_eV": 0.49, "spin_orbit_coupling_included": true, "bare_ionisation_energy_eV": 4.54, "bare_electron_affinity_eV": 3.92}, "fit": "4 cells of GaSb(110) on 3 of SrGd₂O₄(001), with [1-11] along [010], in 104.1 Å² and 256 atoms; the film is strained by +0.8% and −2.2% in the plane and +0.4% along its normal", "values": {"valence_offset_eV": 2.95, "conduction_offset_eV": -1.53, "work_of_separation_J_per_m2": 0.71, "shortest_distance_across_A": 1.91, "interface_dipole_eV": 1.26, "alignment": "straddling (type I), with the lower conduction edge in GaSb and the higher valence edge in GaSb"}, "standard_errors": {}, "definitions": {"valence_offset_eV": "The film's valence edge less the substrate's.", "conduction_offset_eV": "The film's conduction edge less the substrate's.", "work_of_separation_J_per_m2": "The energy to part the interface into two relaxed slabs, with the film still strained.", "shortest_distance_across_A": "The shortest distance between an atom of the substrate and one of the film.", "interface_dipole_eV": "How far joining raises the film's levels against the substrate's, from where a common vacuum level puts them."}, "search": ["the learned potential PET-MAD, with D3's dispersion, relaxed 32 placings, and has a work of separation of 0.77 J/m² for this one", "SrGd₂O₄ ends, before relaxing and in one cell of its face, in O, O at 0.4 Å, Sr at 0.8 Å, Gd₂ at 1.3 Å", "GaSb ends, before relaxing and in one cell of its face, in GaSb, GaSb at 2.2 Å", "the potential has no spin, and was given Y in place of Gd"], "other_endings": [], "bonding": "shortest distance across 1.91 Å (Ga–O, the film's atom first); contacts within 1.17 times their covalent radii and 0.7 Å of both atoms' shortest: Ga–O 1.9 per nm² at 1.91–1.92 Å, Sb–O 1.0 per nm² at 2.09 Å, Ga–Sr 1.0 per nm² at 3.07 Å, Sb–Sr 1.0 per nm² at 3.19 Å, Sb–Gd 2.9 per nm² at 3.20–3.59 Å, Ga–Gd 1.0 per nm² at 3.40 Å", "structure": {"cell_A": [[-10.351, 0.0, 0.0], [-3.45, -10.054, 0.0], [0.0, 0.0, 60.48]], "symbols": "O O Sr Gd Gd O O O O Gd Gd Sr O O O O Sr Gd Gd O O O O Gd Gd Sr O O O O Sr Gd Gd O O O O Gd Gd Sr O O O O Sr Gd Gd O O O O Gd Gd Sr O O O O Sr Gd Gd O O O O Gd Gd Sr O O O O Sr Gd Gd O O O O Gd Gd Sr O O O O Sr Gd Gd O O O O Gd Gd Sr O O O O Sr Gd Gd O O O O Gd Gd Sr O O O O Sr Gd Gd O O O O Gd Gd Sr O O O O Sr Gd Gd O O O O Gd Gd Sr O O O O Sr Gd Gd O O O O Gd Gd Sr O O O O Sr Gd Gd O O O O Gd Gd Sr O O Ga Sb Ga Sb Ga Sb Ga Sb Ga Sb Ga Sb Ga Sb Ga Sb Ga Sb Ga Sb Ga Sb Ga Sb Ga Sb Ga Sb Ga Sb Ga Sb Ga Sb Ga Sb Ga Sb Ga Sb Ga Sb Ga Sb Ga Sb Ga Sb Ga Sb Ga Sb Ga Sb Ga Sb Ga Sb Ga Sb Ga Sb Ga Sb Ga Sb Ga Sb Ga Sb Ga Sb Ga Sb Ga Sb Ga Sb Ga Sb Ga Sb Ga Sb Ga Sb Ga Sb", "substrate_atoms": 168, "positions_from_the_learned_potential_A": [[-9.49, -4.76, 6.97], [-7.76, -7.88, 7.6], [-9.49, -2.56, 7.73], [-7.76, -5.68, 7.89], [-9.49, -9.07, 8.09], [-7.76, -0.7, 8.19], [-7.76, -3.58, 9.21], [-9.49, -6.24, 9.58], [-9.49, -9.35, 10.23], [-7.76, -0.83, 10.61], [-9.49, -4.28, 10.66], [-7.76, -7.46, 10.99], [-9.49, -2.1, 11.42], [-7.76, -4.92, 11.86], [-7.76, -9.95, 12.66], [-9.49, -7.18, 13.1], [-7.76, -2.51, 13.46], [-9.49, -9.31, 13.91], [-7.76, -5.86, 13.93], [-9.49, -4.3, 14.3], [-9.49, -1.31, 15.04], [-7.76, -8.74, 15.47], [-7.76, -5.76, 16.2], [-9.49, -4.19, 16.58], [-7.76, -0.75, 16.6], [-9.49, -7.54, 17.04], [-7.76, -2.87, 17.4], [-9.49, -0.11, 17.85], [-9.49, -5.13, 18.65], [-7.76, -7.9, 19.09], [-9.49, -2.51, 19.45], [-7.76, -5.77, 19.9], [-9.49, -9.22, 19.92], [-7.76, -0.73, 20.29], [-7.76, -3.72, 21.03], [-9.49, -6.34, 21.46], [-9.49, -9.33, 22.19], [-7.76, -0.83, 22.57], [-9.49, -4.28, 22.59], [-7.76, -7.54, 23.03], [-9.49, -2.15, 23.39], [-7.76, -4.92, 23.84], [-7.75, -9.92, 24.58], [-9.49, -7.17, 25.11], [-7.77, -2.51, 25.51], [-9.49, -9.34, 25.77], [-7.77, -5.85, 25.84], [-9.5, -4.31, 26.25], [-9.55, -1.14, 26.97], [-7.77, -8.8, 27.38], [-7.78, -5.86, 28.14], [-9.49, -4.25, 28.44], [-7.77, -0.79, 28.51], [-9.46, -7.64, 28.67], [-7.81, -2.93, 28.49], [-12.97, -9.94, 29.77], [-6.04, -4.76, 6.97], [-4.31, -7.88, 7.6], [-6.04, -2.56, 7.73], [-4.31, -5.68, 7.89], [-6.04, -9.07, 8.09], [-4.31, -0.7, 8.19], [-4.31, -3.58, 9.21], [-6.04, -6.24, 9.58], [-6.04, -9.35, 10.23], [-4.31, -0.83, 10.61], [-6.04, -4.28, 10.66], [-4.31, -7.46, 10.99], [-6.04, -2.1, 11.42], [-4.31, -4.92, 11.86], [-4.31, -9.95, 12.66], [-6.04, -7.18, 13.1], [-4.31, -2.51, 13.46], [-6.04, -9.31, 13.91], [-4.31, -5.86, 13.93], [-6.04, -4.3, 14.3], [-6.04, -1.31, 15.04], [-4.31, -8.74, 15.47], [-4.31, -5.76, 16.2], [-6.04, -4.19, 16.58], [-4.31, -0.75, 16.6], [-6.04, -7.54, 17.04], [-4.31, -2.87, 17.4], [-6.04, -0.11, 17.85], [-6.04, -5.13, 18.65], [-4.31, -7.9, 19.09], [-6.04, -2.51, 19.45], [-4.31, -5.77, 19.9], [-6.04, -9.22, 19.92], [-4.31, -0.73, 20.29], [-4.31, -3.72, 21.03], [-6.04, -6.34, 21.46], [-6.04, -9.33, 22.19], [-4.31, -0.83, 22.57], [-6.04, -4.28, 22.59], [-4.31, -7.54, 23.03], [-6.04, -2.15, 23.39], [-4.31, -4.92, 23.84], [-4.32, -9.9, 24.57], [-6.04, -7.15, 25.09], [-4.29, -2.52, 25.55], [-6.03, -9.28, 25.81], [-4.31, -5.85, 25.86], [-6.06, -4.33, 26.18], [-6.06, -1.15, 26.95], [-4.32, -8.72, 27.35], [-4.36, -5.81, 28.14], [-6.04, -4.15, 28.34], [-4.29, -0.77, 28.48], [-6.01, -7.49, 28.87], [-4.29, -2.93, 28.33], [-6.03, -0.6, 29.91], [-2.59, -4.76, 6.97], [-11.21, -7.88, 7.6], [-2.59, -2.56, 7.73], [-11.21, -5.68, 7.89], [-12.94, -9.07, 8.09], [-0.86, -0.7, 8.19], [-11.21, -3.58, 9.21], [-2.59, -6.24, 9.58], [-12.94, -9.35, 10.23], [-0.86, -0.83, 10.61], [-2.59, -4.28, 10.66], [-11.21, -7.46, 10.99], [-2.59, -2.1, 11.42], [-11.21, -4.92, 11.86], [-11.21, -9.95, 12.66], [-2.59, -7.18, 13.1], [-0.86, -2.51, 13.46], [-12.94, -9.31, 13.91], [-11.21, -5.86, 13.93], [-2.59, -4.3, 14.3], [-2.59, -1.31, 15.04], [-11.21, -8.74, 15.47], [-11.21, -5.76, 16.2], [-2.59, -4.19, 16.58], [-0.86, -0.75, 16.6], [-12.94, -7.54, 17.04], [-11.21, -2.87, 17.4], [-2.59, -0.11, 17.85], [-2.59, -5.13, 18.65], [-11.21, -7.9, 19.09], [-2.59, -2.51, 19.45], [-11.21, -5.77, 19.9], [-12.94, -9.22, 19.92], [-0.86, -0.73, 20.29], [-11.21, -3.72, 21.03], [-2.59, -6.34, 21.46], [-12.94, -9.33, 22.19], [-0.86, -0.83, 22.57], [-2.59, -4.28, 22.59], [-11.21, -7.54, 23.03], [-2.59, -2.15, 23.39], [-11.21, -4.92, 23.84], [-11.23, -9.92, 24.58], [-2.58, -7.16, 25.12], [-0.87, -2.51, 25.49], [-12.95, -9.32, 25.78], [-11.22, -5.83, 25.86], [-2.56, -4.34, 26.3], [-2.53, -1.15, 26.96], [-11.18, -8.82, 27.39], [-11.18, -5.85, 28.14], [-2.59, -4.21, 28.54], [-0.88, -0.76, 28.46], [-12.91, -7.6, 28.69], [-11.19, -2.93, 28.74], [-6.07, -9.74, 29.66], [-12.52, -7.2, 52.72], [-10.04, -6.99, 53.51], [-9.38, -8.06, 51.16], [-6.75, -0.53, 51.03], [-9.35, -4.33, 48.88], [-10.18, -6.84, 48.92], [-9.36, -8.08, 46.73], [-6.74, -8.08, 46.73], [-9.36, -4.31, 44.56], [-10.19, -6.82, 44.56], [-9.36, -8.08, 42.39], [-6.74, -8.08, 42.39], [-9.36, -4.31, 40.22], [-10.19, -6.82, 40.22], [-9.36, -8.08, 38.06], [-6.74, -8.08, 38.06], [-9.35, -4.29, 35.9], [-10.14, -6.81, 35.9], [-9.33, -8.05, 33.71], [-6.71, -8.14, 33.49], [-9.15, -4.55, 32.1], [-10.33, -6.78, 31.63], [-5.62, -9.71, 52.72], [-13.5, -9.5, 53.51], [-9.38, -0.52, 51.16], [-10.2, -3.04, 51.03], [-2.45, -6.84, 48.88], [-3.28, -9.36, 48.92], [-9.36, -0.54, 46.73], [-6.74, -0.54, 46.73], [-2.45, -6.83, 44.56], [-3.29, -9.34, 44.56], [-9.36, -0.54, 42.39], [-6.74, -0.54, 42.39], [-2.45, -6.83, 40.22], [-3.29, -9.34, 40.22], [-9.36, -0.54, 38.06], [-6.74, -0.54, 38.06], [-2.4, -6.9, 35.97], [-3.29, -9.36, 35.87], [-9.26, -0.51, 33.69], [-6.66, -0.52, 33.68], [-2.64, -6.18, 31.41], [-3.21, -9.15, 31.59], [-5.62, -2.17, 52.72], [-3.14, -1.96, 53.51], [-2.48, -3.04, 51.16], [-3.29, -5.56, 51.03], [-5.9, -9.36, 48.88], [-3.28, -1.82, 48.92], [-2.45, -3.06, 46.73], [-10.19, -3.05, 46.73], [-5.9, -9.34, 44.56], [-3.29, -1.79, 44.56], [-2.45, -3.06, 42.39], [-10.19, -3.05, 42.39], [-5.9, -9.34, 40.22], [-3.29, -1.79, 40.22], [-2.45, -3.06, 38.06], [-10.19, -3.05, 38.06], [-5.93, -9.27, 35.8], [-3.31, -1.74, 35.95], [-2.55, -3.14, 33.89], [-10.26, -2.96, 33.8], [-5.78, -9.93, 31.53], [-3.16, -2.34, 31.53], [-9.07, -4.69, 52.72], [-6.59, -4.47, 53.51], [-5.93, -5.55, 51.16], [-6.75, -8.07, 51.03], [-5.9, -1.81, 48.88], [-6.73, -4.33, 48.92], [-5.9, -5.57, 46.73], [-3.29, -5.57, 46.73], [-5.9, -1.8, 44.56], [-6.74, -4.31, 44.56], [-5.9, -5.57, 42.39], [-3.29, -5.57, 42.39], [-5.9, -1.8, 40.22], [-6.74, -4.31, 40.22], [-5.9, -5.57, 38.06], [-3.29, -5.57, 38.06], [-5.92, -1.81, 35.87], [-6.75, -4.33, 35.87], [-5.91, -5.57, 33.67], [-3.31, -5.64, 33.89], [-5.73, -1.67, 31.47], [-6.66, -4.28, 31.45]], "relaxed_positions_A": [[-9.49, -4.76, 6.97], [-7.76, -7.88, 7.6], [-9.49, -2.56, 7.73], [-7.76, -5.68, 7.89], [-9.49, -9.07, 8.09], [-7.76, -0.7, 8.19], [-7.76, -3.58, 9.21], [-9.49, -6.24, 9.58], [-9.49, -9.35, 10.23], [-7.76, -0.83, 10.61], [-9.49, -4.28, 10.66], [-7.76, -7.46, 10.99], [-9.49, -2.1, 11.42], [-7.76, -4.92, 11.86], [-7.76, -9.95, 12.66], [-9.49, -7.18, 13.1], [-7.76, -2.51, 13.46], [-9.49, -9.31, 13.91], [-7.76, -5.86, 13.93], [-9.49, -4.3, 14.3], [-9.49, -1.31, 15.04], [-7.76, -8.74, 15.47], [-7.76, -5.76, 16.2], [-9.49, -4.19, 16.58], [-7.76, -0.75, 16.6], [-9.49, -7.54, 17.04], [-7.76, -2.87, 17.4], [-9.49, -0.11, 17.85], [-9.49, -5.13, 18.65], [-7.76, -7.9, 19.09], [-9.49, -2.51, 19.45], [-7.76, -5.77, 19.9], [-9.49, -9.22, 19.92], [-7.76, -0.73, 20.29], [-7.76, -3.72, 21.03], [-9.49, -6.34, 21.46], [-9.49, -9.33, 22.19], [-7.76, -0.83, 22.57], [-9.49, -4.28, 22.59], [-7.76, -7.54, 23.03], [-9.49, -2.15, 23.39], [-7.76, -4.92, 23.84], [-7.75, -9.92, 24.61], [-9.49, -7.16, 25.07], [-7.78, -2.49, 25.54], [-9.49, -9.32, 25.8], [-7.76, -5.86, 25.87], [-9.5, -4.28, 26.29], [-9.55, -1.15, 27.03], [-7.77, -8.77, 27.42], [-7.78, -5.86, 28.18], [-9.5, -4.24, 28.5], [-7.78, -0.76, 28.6], [-9.46, -7.62, 28.76], [-7.82, -2.9, 28.58], [-12.96, -9.87, 29.88], [-6.04, -4.76, 6.97], [-4.31, -7.88, 7.6], [-6.04, -2.56, 7.73], [-4.31, -5.68, 7.89], [-6.04, -9.07, 8.09], [-4.31, -0.7, 8.19], [-4.31, -3.58, 9.21], [-6.04, -6.24, 9.58], [-6.04, -9.35, 10.23], [-4.31, -0.83, 10.61], [-6.04, -4.28, 10.66], [-4.31, -7.46, 10.99], [-6.04, -2.1, 11.42], [-4.31, -4.92, 11.86], [-4.31, -9.95, 12.66], [-6.04, -7.18, 13.1], [-4.31, -2.51, 13.46], [-6.04, -9.31, 13.91], [-4.31, -5.86, 13.93], [-6.04, -4.3, 14.3], [-6.04, -1.31, 15.04], [-4.31, -8.74, 15.47], [-4.31, -5.76, 16.2], [-6.04, -4.19, 16.58], [-4.31, -0.75, 16.6], [-6.04, -7.54, 17.04], [-4.31, -2.87, 17.4], [-6.04, -0.11, 17.85], [-6.04, -5.13, 18.65], [-4.31, -7.9, 19.09], [-6.04, -2.51, 19.45], [-4.31, -5.77, 19.9], [-6.04, -9.22, 19.92], [-4.31, -0.73, 20.29], [-4.31, -3.72, 21.03], [-6.04, -6.34, 21.46], [-6.04, -9.33, 22.19], [-4.31, -0.83, 22.57], [-6.04, -4.28, 22.59], [-4.31, -7.54, 23.03], [-6.04, -2.15, 23.39], [-4.31, -4.92, 23.84], [-4.32, -9.9, 24.6], [-6.04, -7.14, 25.06], [-4.29, -2.51, 25.59], [-6.03, -9.27, 25.86], [-4.3, -5.85, 25.89], [-6.06, -4.3, 26.21], [-6.07, -1.15, 27.02], [-4.31, -8.69, 27.4], [-4.36, -5.82, 28.2], [-6.04, -4.14, 28.41], [-4.3, -0.76, 28.57], [-6.02, -7.47, 28.96], [-4.28, -2.91, 28.35], [-6.04, -0.57, 30.03], [-2.59, -4.76, 6.97], [-11.21, -7.88, 7.6], [-2.59, -2.56, 7.73], [-11.21, -5.68, 7.89], [-12.94, -9.07, 8.09], [-0.86, -0.7, 8.19], [-11.21, -3.58, 9.21], [-2.59, -6.24, 9.58], [-12.94, -9.35, 10.23], [-0.86, -0.83, 10.61], [-2.59, -4.28, 10.66], [-11.21, -7.46, 10.99], [-2.59, -2.1, 11.42], [-11.21, -4.92, 11.86], [-11.21, -9.95, 12.66], [-2.59, -7.18, 13.1], [-0.86, -2.51, 13.46], [-12.94, -9.31, 13.91], [-11.21, -5.86, 13.93], [-2.59, -4.3, 14.3], [-2.59, -1.31, 15.04], [-11.21, -8.74, 15.47], [-11.21, -5.76, 16.2], [-2.59, -4.19, 16.58], [-0.86, -0.75, 16.6], [-12.94, -7.54, 17.04], [-11.21, -2.87, 17.4], [-2.59, -0.11, 17.85], [-2.59, -5.13, 18.65], [-11.21, -7.9, 19.09], [-2.59, -2.51, 19.45], [-11.21, -5.77, 19.9], [-12.94, -9.22, 19.92], [-0.86, -0.73, 20.29], [-11.21, -3.72, 21.03], [-2.59, -6.34, 21.46], [-12.94, -9.33, 22.19], [-0.86, -0.83, 22.57], [-2.59, -4.28, 22.59], [-11.21, -7.54, 23.03], [-2.59, -2.15, 23.39], [-11.21, -4.92, 23.84], [-11.23, -9.93, 24.6], [-2.58, -7.15, 25.08], [-0.88, -2.49, 25.53], [-12.95, -9.3, 25.82], [-11.22, -5.84, 25.88], [-2.56, -4.32, 26.34], [-2.52, -1.15, 27.01], [-11.19, -8.78, 27.44], [-11.18, -5.87, 28.19], [-2.59, -4.23, 28.64], [-0.89, -0.74, 28.56], [-12.92, -7.59, 28.77], [-11.19, -2.92, 28.82], [-6.09, -9.7, 29.74], [-12.51, -7.2, 52.81], [-10.04, -6.98, 53.61], [-9.37, -8.06, 51.26], [-6.74, -0.53, 51.12], [-9.34, -4.32, 48.97], [-10.17, -6.84, 49.01], [-9.35, -8.08, 46.82], [-6.73, -8.07, 46.82], [-9.35, -4.31, 44.65], [-10.18, -6.82, 44.66], [-9.35, -8.08, 42.49], [-6.73, -8.07, 42.49], [-9.35, -4.31, 40.32], [-10.18, -6.82, 40.32], [-9.35, -8.08, 38.15], [-6.73, -8.07, 38.15], [-9.34, -4.29, 36.0], [-10.15, -6.8, 36.0], [-9.32, -8.04, 33.82], [-6.7, -8.13, 33.6], [-9.11, -4.55, 32.21], [-10.3, -6.78, 31.71], [-5.61, -9.71, 52.81], [-13.49, -9.5, 53.61], [-9.37, -0.52, 51.26], [-10.19, -3.04, 51.12], [-2.44, -6.84, 48.97], [-3.27, -9.35, 49.01], [-9.35, -0.54, 46.82], [-6.73, -0.53, 46.82], [-2.45, -6.82, 44.65], [-3.28, -9.33, 44.66], [-9.35, -0.54, 42.49], [-6.73, -0.53, 42.49], [-2.45, -6.82, 40.32], [-3.28, -9.33, 40.32], [-9.35, -0.54, 38.15], [-6.73, -0.53, 38.15], [-2.41, -6.89, 36.05], [-3.28, -9.36, 35.96], [-9.26, -0.5, 33.78], [-6.65, -0.5, 33.77], [-2.61, -6.12, 31.47], [-3.22, -9.07, 31.71], [-5.61, -2.17, 52.81], [-3.14, -1.95, 53.61], [-2.47, -3.03, 51.26], [-3.29, -5.55, 51.12], [-5.89, -9.35, 48.97], [-3.27, -1.81, 49.01], [-2.45, -3.05, 46.82], [-10.18, -3.05, 46.82], [-5.9, -9.33, 44.65], [-3.28, -1.79, 44.66], [-2.45, -3.05, 42.49], [-10.18, -3.05, 42.49], [-5.9, -9.33, 40.32], [-3.28, -1.79, 40.32], [-2.45, -3.05, 38.15], [-10.18, -3.05, 38.15], [-5.92, -9.27, 35.9], [-3.29, -1.73, 36.03], [-2.54, -3.13, 33.97], [-10.25, -2.95, 33.89], [-5.76, -9.88, 31.62], [-3.14, -2.29, 31.6], [-9.06, -4.68, 52.81], [-6.59, -4.47, 53.61], [-5.92, -5.55, 51.26], [-6.74, -8.07, 51.12], [-5.89, -1.81, 48.97], [-6.72, -4.33, 49.01], [-5.9, -5.56, 46.82], [-3.28, -5.56, 46.82], [-5.9, -1.79, 44.65], [-6.73, -4.3, 44.66], [-5.9, -5.56, 42.49], [-3.28, -5.56, 42.49], [-5.9, -1.79, 40.32], [-6.73, -4.3, 40.32], [-5.9, -5.56, 38.15], [-3.28, -5.56, 38.15], [-5.91, -1.8, 35.97], [-6.73, -4.33, 35.97], [-5.9, -5.57, 33.78], [-3.3, -5.63, 33.96], [-5.72, -1.65, 31.57], [-6.63, -4.27, 31.55]], "largest_force_eV_per_A": 0.07}, "run_times": ["structure search with the learned potential PET-MAD and D3 (256 atoms): 395 s on 16 vCPUs (AMD EPYC).", "r²SCAN+rVV10 potentials and edges of a bulk crystal in our DFT code (28 atoms): 7 s on 16 vCPUs (AMD EPYC).", "HSE06 band edges of a bulk crystal in our DFT code (28 atoms): 85 s on 60 vCPUs (AMD EPYC).", "r²SCAN+rVV10 potentials and edges of a bulk crystal in our DFT code (2 atoms): 4 s on 16 vCPUs (AMD EPYC).", "HSE06 band edges of a bulk crystal in our DFT code (2 atoms): 8 s on 16 vCPUs (AMD EPYC).", "r²SCAN+rVV10 relaxation of a slab in our DFT code (256 atoms): 4,403 s on 60 vCPUs (Intel Xeon).", "r²SCAN+rVV10 single point of a slab in our DFT code (256 atoms): 1,159 s on 60 vCPUs (Intel Xeon).", "r²SCAN+rVV10 relaxation of a slab in our DFT code (168 atoms): 1,406 s on 16 vCPUs (Intel Xeon).", "r²SCAN+rVV10 single point of a slab in our DFT code (168 atoms): 290 s on 16 vCPUs (AMD EPYC).", "r²SCAN+rVV10 relaxation of a slab in our DFT code (88 atoms): 114 s on 16 vCPUs (AMD EPYC).", "r²SCAN+rVV10 single point of a slab in our DFT code (88 atoms): 45 s on 16 vCPUs (AMD EPYC)."]}